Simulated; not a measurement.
{"material": "Pnma NdScO₃(100) on Pnma SrTa₂O₆(100)", "family": "junctions of semiconductors and insulators", "design": {"substrate": "SrTa2O6", "film": "NdScO3", "fit": 1}, "method": "One abrupt interface between two stoichiometric slabs in vacuum, at 0 K, with the film strained to the substrate. Indices are on the axes of each space group's standard setting. Each crystal was relaxed beforehand in r²SCAN+rVV10 in VASP. The learned potential PET-MAD ranked its faces and endings, and with D3 chose the arrangement, and but for magnetic metals and some other magnets set the film's thinning and inner displacements and each slab's far face, which DFT holds as they are. r²SCAN+rVV10 in our DFT code (PAW, 480 eV, dipole correction) relaxed up to 6 Å on each side of the interface, and the same atoms of each slab alone, for up to three pairs of endings. The values are those of the pair with the highest work of separation less the cost of its two cuts, which is the potential's less what the bare slabs gain in DFT. Band edges are those of the unstrained bulk crystals in HSE06, plus any spin–orbit shift from r²SCAN in VASP, lined up by the atoms' potentials in each slab's middle, and followed to the interface along any field there.", "check_against_measurements": {"summary": "The valence offsets were compared with published measurements on 103 pairs, whatever face was measured, and the conduction offsets on 40, many of them derived from measured gaps. They were 0.91 and 0.93 eV off (root mean square). Half of the valence offsets were within 0.38 eV, but 19 missed by over 1 eV, and the worst by 3.9 eV. Sorted afterwards, those with a face that is said to be made neutral by a partly filled plane, or with a warning of a field, did no better than predicting no change, and those with a gap of over 6 eV were about 1.2 eV off. The work and the dipole are unchecked. About a fifth of the library was added after this comparison: most of its magnets, ordered alloys and semimetals, every crystal of over 24 atoms, and those with Pr, Nd or a noble gas.", "properties": {"valence offset": {"bar": "missed, with a mean error in a change of 0.92 eV, against a bar of 0.35 and 1.76 for predicting no change", "least_change_taken_as_resolved": "0.95 eV"}, "conduction offset": {"bar": "missed, with a mean error in a change of 0.70 eV, against a bar of 0.35 and 1.42 for predicting no change", "least_change_taken_as_resolved": "0.95 eV"}}}, "warnings": ["The 4f electrons of Nd are held in the core, as for a trivalent atom, by pslibrary's PAW files with an added f projector that was set by agreement with VASP.", "Only those faces of SrTa₂O₆ that have small cells were tried, so it may have one of lower energy.", "In real NdScO₃, 4f levels can lie inside this gap, which may then be narrower by half an eV or more, and neither code has them.", "Nothing tests how far the two crystals would react in time, or whether this interface could be grown. Other faces, endings or oxygen contents can give very different values."], "substrate": {"formula": "SrTa2O6", "space_group": "Pnma", "lattice_lengths_A": [11.004, 7.622, 5.608], "face": "(100)", "cells_in_the_ending": 1, "outer_planes_before_relaxing": "SrO₂, Ta₂O₂ at 1.3 Å, O₂ at 2.1 Å, O₂ at 2.9 Å", "on_the_relaxed_bare_face": "each element's outermost atom lies at a depth of 0.0 Å for O, 0.4 Å for Sr and 1.6 Å for Ta", "hse06_gap_eV": 4.8, "r2scan_rvv10_gap_without_spin_orbit_coupling_eV": 3.81, "spin_orbit_coupling_included": true, "bare_ionisation_energy_eV": 7.84, "bare_electron_affinity_eV": 3.03}, "film": {"formula": "NdScO3", "space_group": "Pnma", "lattice_lengths_A": [5.796, 8.004, 5.571], "face": "(100)", "cells_in_the_ending": 1, "outer_planes_before_relaxing": "O₂, NdO at 0.9 Å, Sc₂O at 1.2 Å, Nd at 1.5 Å", "on_the_relaxed_bare_face": "each element's outermost atom lies at a depth of 0.0 Å for O, 0.7 Å for Nd and 0.9 Å for Sc", "note": "The lattice lengths are the unstrained crystal's, and the bare levels the strained film's.", "hse06_gap_eV": 6.12, "r2scan_rvv10_gap_without_spin_orbit_coupling_eV": 4.91, "spin_orbit_coupling_included": true, "bare_ionisation_energy_eV": 7.23, "bare_electron_affinity_eV": 1.11}, "fit": "1 cell of NdScO₃(100) on 1 of SrTa₂O₆(100), with [001] along [001], in 42.7 Å² and 142 atoms; the film is strained by +0.7% and −4.8% in the plane and +1.9% along its normal", "values": {"valence_offset_eV": 0.43, "conduction_offset_eV": 1.75, "work_of_separation_J_per_m2": 2.72, "shortest_distance_across_A": 2.11, "interface_dipole_eV": -0.18, "alignment": "staggered (type II), with the lower conduction edge in SrTa₂O₆ and the higher valence edge in NdScO₃"}, "standard_errors": {}, "definitions": {"valence_offset_eV": "The film's valence edge less the substrate's.", "conduction_offset_eV": "The film's conduction edge less the substrate's.", "work_of_separation_J_per_m2": "The energy to part the interface into two relaxed slabs, with the film still strained.", "shortest_distance_across_A": "The shortest distance between an atom of the substrate and one of the film.", "interface_dipole_eV": "How far joining raises the film's levels against the substrate's, from where a common vacuum level puts them."}, "search": ["the learned potential PET-MAD, with D3's dispersion, relaxed 32 placings, and has a work of separation of 2.74 J/m² for this one", "SrTa₂O₆ ends, before relaxing and in one cell of its face, in SrO₂, Ta₂O₂ at 1.3 Å, O₂ at 2.1 Å, O₂ at 2.9 Å", "NdScO₃ ends, before relaxing and in one cell of its face, in O₂, NdO at 0.9 Å, Sc₂O at 1.2 Å, Nd at 1.5 Å", "the potential has no spin, and was given La in place of Nd"], "other_endings": [], "bonding": "shortest distance across 2.11 Å (O–Ta, the film's atom first); contacts within 1.17 times their covalent radii and 0.7 Å of both atoms' shortest: O–Ta 4.7 per nm² at 2.11 Å, Sc–O 4.7 per nm² at 2.14 Å, Nd–O 7.0 per nm² at 2.48–2.58 Å, O–Sr 7.0 per nm² at 2.49–2.65 Å", "structure": {"cell_A": [[5.608, 0.0, 0.0], [0.0, 7.622, 0.0], [0.0, 0.0, 56.0]], "symbols": "O O Sr O Ta Ta O O O O O O Ta Ta O Sr O O O O Sr O Ta Ta O O O O O O Ta Ta O Sr O O O O Sr O Ta Ta O O O O O O Ta Ta O Sr O O O O Sr O Ta Ta O O O O O O Ta Ta O Sr O O O O Nd O Sc Sc O Nd O O O O Nd O Sc Sc O Nd O O O O Nd O Sc Sc O Nd O O O O Nd O Sc Sc O Nd O O O O Nd O Sc Sc O Nd O O O O Nd O Sc Sc O Nd O O O O Nd O Sc Sc O Nd O O", "substrate_atoms": 72, "positions_from_the_learned_potential_A": [[3.25, 0.17, 7.0], [3.26, 3.65, 7.01], [4.84, 1.91, 7.4], [1.99, 5.72, 8.45], [2.43, 7.59, 8.6], [2.44, 3.85, 8.6], [2.75, 1.91, 8.96], [0.53, 3.45, 8.98], [0.52, 0.36, 8.98], [3.59, 4.26, 10.07], [3.59, 7.18, 10.07], [0.25, 5.72, 10.73], [5.37, 0.01, 10.73], [5.37, 3.79, 10.73], [4.87, 1.91, 10.91], [2.58, 5.72, 11.93], [1.22, 0.27, 12.03], [1.22, 3.55, 12.03], [4.38, 7.36, 12.57], [4.38, 4.08, 12.57], [3.02, 1.91, 12.74], [0.79, 5.72, 13.73], [0.21, 7.59, 13.87], [0.21, 3.84, 13.87], [5.43, 1.91, 13.92], [2.02, 3.43, 14.65], [2.02, 0.38, 14.65], [4.83, 4.19, 15.47], [4.83, 7.24, 15.47], [2.62, 5.72, 16.19], [3.02, 0.03, 16.24], [3.02, 3.78, 16.24], [3.59, 1.91, 16.38], [0.21, 5.72, 17.37], [1.58, 0.26, 17.54], [1.58, 3.55, 17.54], [4.03, 7.36, 18.07], [4.03, 4.08, 18.07], [5.39, 1.91, 18.24], [2.01, 5.72, 19.24], [2.59, 7.59, 19.37], [2.59, 3.84, 19.37], [2.99, 1.91, 19.42], [0.78, 3.43, 20.15], [0.78, 0.38, 20.15], [3.59, 4.19, 20.97], [3.59, 7.24, 20.97], [0.18, 5.72, 21.69], [5.4, 0.03, 21.74], [5.4, 3.78, 21.74], [4.82, 1.91, 21.88], [2.59, 5.72, 22.87], [1.22, 0.26, 23.04], [1.22, 3.55, 23.04], [4.37, 7.36, 23.56], [4.37, 4.07, 23.56], [3.02, 1.9, 23.81], [0.76, 5.72, 24.83], [0.2, 7.61, 24.85], [0.19, 3.82, 24.85], [5.44, 1.9, 24.86], [1.96, 3.45, 25.77], [1.96, 0.35, 25.77], [4.67, 4.1, 26.35], [4.68, 7.34, 26.35], [2.65, 5.72, 27.4], [2.96, 0.04, 27.39], [2.96, 3.76, 27.38], [3.49, 1.91, 27.63], [0.18, 5.71, 27.78], [1.55, 0.27, 28.67], [1.55, 3.54, 28.67], [2.17, 0.13, 48.99], [2.17, 3.68, 49.0], [2.99, 5.72, 48.36], [5.27, 1.9, 48.54], [0.4, 3.7, 48.04], [0.4, 0.11, 48.04], [0.54, 5.72, 48.1], [3.09, 1.91, 47.84], [4.2, 7.26, 46.88], [4.2, 4.17, 46.88], [1.32, 0.35, 46.28], [1.32, 3.45, 46.28], [0.12, 5.72, 45.49], [3.6, 1.9, 45.34], [3.05, 3.8, 45.12], [3.04, 0.01, 45.12], [2.45, 5.72, 44.94], [0.26, 1.9, 44.75], [4.74, 7.27, 43.94], [4.74, 4.15, 43.95], [1.93, 0.35, 43.29], [1.93, 3.46, 43.29], [3.07, 5.71, 42.49], [5.21, 1.9, 42.4], [0.21, 3.81, 42.14], [0.21, 7.62, 42.14], [0.82, 5.71, 41.88], [2.96, 1.9, 41.79], [4.1, 7.27, 40.99], [4.1, 4.15, 40.99], [1.29, 0.34, 40.33], [1.3, 3.46, 40.33], [0.16, 5.71, 39.53], [3.63, 1.9, 39.44], [3.02, 3.81, 39.19], [3.02, 7.62, 39.19], [2.41, 5.71, 38.93], [0.27, 1.9, 38.84], [4.74, 7.27, 38.04], [4.74, 4.15, 38.04], [1.93, 0.35, 37.38], [1.93, 3.46, 37.38], [3.07, 5.71, 36.58], [5.21, 1.9, 36.49], [0.21, 3.81, 36.24], [0.21, 7.62, 36.24], [0.82, 5.71, 35.98], [2.96, 1.9, 35.89], [4.1, 7.27, 35.09], [4.1, 4.15, 35.09], [1.3, 0.38, 34.47], [1.31, 3.42, 34.47], [0.15, 5.72, 33.54], [3.57, 1.9, 33.47], [2.99, 3.82, 33.29], [2.99, 7.61, 33.29], [2.42, 5.71, 33.04], [0.25, 1.9, 32.98], [4.64, 7.24, 32.06], [4.64, 4.19, 32.06], [1.85, 0.38, 31.56], [1.85, 3.42, 31.56], [3.04, 5.71, 30.6], [5.26, 1.9, 30.6], [0.21, 3.8, 30.31], [0.21, 0.01, 30.31], [0.74, 5.72, 30.24], [2.99, 1.9, 30.13], [4.14, 7.3, 29.09], [4.14, 4.13, 29.09]], "relaxed_positions_A": [[3.25, 0.17, 7.0], [3.26, 3.65, 7.01], [4.84, 1.91, 7.4], [1.99, 5.72, 8.45], [2.43, 7.59, 8.6], [2.44, 3.85, 8.6], [2.75, 1.91, 8.96], [0.53, 3.45, 8.98], [0.52, 0.36, 8.98], [3.59, 4.26, 10.07], [3.59, 7.18, 10.07], [0.25, 5.72, 10.73], [5.37, 0.01, 10.73], [5.37, 3.79, 10.73], [4.87, 1.91, 10.91], [2.58, 5.72, 11.93], [1.22, 0.27, 12.03], [1.22, 3.55, 12.03], [4.38, 7.36, 12.57], [4.38, 4.08, 12.57], [3.02, 1.91, 12.74], [0.79, 5.72, 13.73], [0.21, 7.59, 13.87], [0.21, 3.84, 13.87], [5.43, 1.91, 13.92], [2.02, 3.43, 14.65], [2.02, 0.38, 14.65], [4.83, 4.19, 15.47], [4.83, 7.24, 15.47], [2.62, 5.72, 16.19], [3.02, 0.03, 16.24], [3.02, 3.78, 16.24], [3.59, 1.91, 16.38], [0.21, 5.72, 17.37], [1.58, 0.26, 17.54], [1.58, 3.55, 17.54], [4.03, 7.36, 18.07], [4.03, 4.08, 18.07], [5.39, 1.91, 18.24], [2.01, 5.72, 19.24], [2.59, 7.59, 19.37], [2.59, 3.84, 19.37], [2.99, 1.91, 19.42], [0.78, 3.43, 20.15], [0.78, 0.38, 20.15], [3.59, 4.19, 20.97], [3.59, 7.24, 20.97], [0.18, 5.72, 21.69], [5.4, 0.03, 21.74], [5.4, 3.78, 21.74], [4.82, 1.91, 21.88], [2.59, 5.72, 22.87], [1.22, 0.26, 23.04], [1.22, 3.55, 23.04], [4.37, 7.35, 23.55], [4.37, 4.08, 23.55], [3.02, 1.91, 23.78], [0.75, 5.72, 24.84], [0.2, 7.61, 24.86], [0.2, 3.82, 24.86], [5.42, 1.91, 24.87], [1.96, 3.45, 25.76], [1.96, 0.36, 25.76], [4.68, 4.1, 26.36], [4.68, 7.33, 26.36], [2.62, 5.72, 27.36], [2.96, 0.04, 27.38], [2.96, 3.77, 27.38], [3.5, 1.9, 27.62], [0.17, 5.72, 27.79], [1.53, 0.31, 28.64], [1.53, 3.5, 28.64], [2.17, 0.13, 48.94], [2.17, 3.68, 48.94], [2.99, 5.72, 48.31], [5.27, 1.91, 48.48], [0.4, 3.7, 47.99], [0.4, 0.11, 47.99], [0.54, 5.72, 48.05], [3.09, 1.91, 47.79], [4.2, 7.26, 46.82], [4.2, 4.17, 46.83], [1.32, 0.35, 46.22], [1.32, 3.45, 46.22], [0.13, 5.72, 45.44], [3.6, 1.91, 45.29], [3.05, 3.8, 45.07], [3.05, 0.01, 45.07], [2.45, 5.72, 44.89], [0.26, 1.91, 44.7], [4.74, 7.27, 43.89], [4.74, 4.16, 43.89], [1.93, 0.35, 43.23], [1.94, 3.46, 43.23], [3.07, 5.72, 42.43], [5.21, 1.9, 42.34], [0.21, 3.81, 42.09], [0.22, 7.62, 42.09], [0.83, 5.72, 41.83], [2.97, 1.9, 41.74], [4.1, 7.27, 40.94], [4.1, 4.15, 40.94], [1.3, 0.35, 40.28], [1.3, 3.46, 40.28], [0.16, 5.72, 39.48], [3.63, 1.9, 39.39], [3.02, 3.81, 39.13], [3.02, 7.62, 39.13], [2.41, 5.72, 38.88], [0.27, 1.9, 38.79], [4.74, 7.27, 37.99], [4.74, 4.16, 37.99], [1.93, 0.35, 37.33], [1.94, 3.46, 37.33], [3.07, 5.72, 36.53], [5.21, 1.9, 36.44], [0.21, 3.81, 36.18], [0.22, 7.62, 36.18], [0.83, 5.72, 35.93], [2.97, 1.9, 35.83], [4.1, 7.27, 35.03], [4.1, 4.15, 35.04], [1.31, 0.4, 34.41], [1.3, 3.4, 34.41], [0.15, 5.72, 33.56], [3.63, 1.9, 33.48], [3.01, 3.81, 33.26], [3.01, 7.62, 33.26], [2.38, 5.72, 32.99], [0.27, 1.9, 32.91], [4.68, 7.21, 32.06], [4.68, 4.22, 32.06], [1.88, 0.42, 31.51], [1.88, 3.39, 31.51], [3.06, 5.72, 30.64], [5.21, 1.9, 30.6], [0.22, 3.8, 30.3], [0.22, 0.01, 30.3], [0.79, 5.72, 30.2], [2.98, 1.9, 30.05], [4.11, 7.29, 29.12], [4.11, 4.15, 29.12]], "largest_force_eV_per_A": 0.033}, "notes_on_the_results": {"warnings": ["In the slab of NdScO₃, the elements' potentials have shifted from the bulk's by amounts that differ by 0.31 eV, and their mean places its edges."]}, "run_times": ["structure search with the learned potential PET-MAD and D3 (142 atoms): 233 s on 16 vCPUs (AMD EPYC).", "r²SCAN+rVV10 potentials and edges of a bulk crystal in our DFT code, 2 runs (20 to 36 atoms): 8 to 10 s each on 16 vCPUs (AMD EPYC).", "HSE06 band edges of a bulk crystal in our DFT code (36 atoms): 20 s on 60 vCPUs (AMD EPYC).", "HSE06 band edges of a bulk crystal in our DFT code (20 atoms): 75 s on 60 vCPUs (AMD EPYC).", "r²SCAN+rVV10 relaxation of a slab in our DFT code, 3 runs (70 to 142 atoms): 73 to 389 s each on 16 vCPUs (AMD EPYC, Intel Xeon).", "r²SCAN+rVV10 single point of a slab in our DFT code, 3 runs (70 to 142 atoms): 41 to 253 s each on 16 vCPUs (AMD EPYC, Intel Xeon)."]}